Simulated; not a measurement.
{"formula": "La5Ge3P", "space_group": "P6_3/mcm", "property": "Bader charges", "method": {"name": "r²SCAN, with Bader's analysis of the density", "program": "our DFT code", "known_error": "In our tests on over 100 crystals, our DFT code's and VASP's mean charges of an element differed by 0.01 e in the median, and by about 0.3 e at most, in perchlorates, where our DFT code's match a calculation with all the electrons."}, "notes": ["Sites are numbered by element in the order of the structure's list, and are given only where an element's atoms differ by 0.05 e or more.", "A Bader charge is not an oxidation state: in a salt it's usually smaller, and in an alloy it also counts how the atoms share the space.", "Our own script averages the atoms' charges, and gives any maximum of the density on a bond between two like atoms of a non-metal or metalloid to those atoms.", "Electrons between the atoms, as in an electride, count as an atom's unless the density has a maximum there."], "caution": "The crystal's structure or ground state is in some doubt; see the notes after the results.", "values": {"mean_charges_e": {"La": 1.45, "Ge": -1.86, "P": -1.66}, "charges_of_unlike_sites_e": {"La1": 1.36, "La2": 1.51}, "mean_basin_volumes_Å3": {"La": 24.8, "Ge": 37.5, "P": 27.0}}, "structure": {"cell": {"a": 9.125, "c": 7.308}, "sites": [["La", "4d", "1/3", "2/3", 0], ["La", "6g", 0.2453, 0, 0.25], ["Ge", "6g", 0.5967, 0, 0.25], ["P", "2b", 0, 0, 0]], "relaxed_in": "r²SCAN", "starting_structure": "a guess, made by putting other elements into another crystal's structure, and relaxing or resizing it with learned potentials"}, "ground_state": {"method": "r²SCAN", "program": "our DFT code", "energy_above_hull_meV_per_atom": 91, "magnetic_order": "none"}, "notes_on_the_results": {"notes": ["The remaining notes are on the crystal's structure and ground state.", "The ground state's bands, in r²SCAN, touch or overlap only slightly, and that functional can close a real gap."]}, "run_times": {"this_property": ["Our DFT code, r²SCAN single point with Bader charges (18 atoms, 252 k-points): 40 s on 16 vCPUs (Intel Xeon)."]}}